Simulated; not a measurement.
{"step": "CH3C(CH2)CHC(CH3)CH2O* → dmpd* + O*", "abbreviations": {"dmpd": "2,4-dimethylpentadienyl, C7H11"}, "face": "Ru(0001)", "method": "r²SCAN+rVV10 single points in two plane-wave PAW programs, our DFT code and VASP 6.6.1 (at 600 eV, mostly on its GW or hard potentials, with real-space projectors and from a rough start in RPBE), on a saddle and the minima on its two sides, as rev-vdW-DF2 made them from a learned potential's path. They share the slab of 64 atoms, the k-mesh and the smearing. Both values are without spin, so that they can be compared. rev-vdW-DF2 found no moment at the saddle, though r²SCAN may have a lower, magnetic state. The minima needn't be the lowest states of the reactants and products, and a star marks what is adsorbed. This tests the programs, and says nothing of the functional's own error.", "bonded": {"before": "C to 3 Ru; H to 1 Ru; C to 1 Ru (×3); O to 2 Ru", "top": "C to 2 Ru; H to 1 Ru; C to 1 Ru (×3); O to 3 Ru", "after": "C to 1 Ru (×5); O to 3 Ru"}, "top_above_the_minimum_before_it_eV": {"our DFT code": 0.702, "VASP": 0.699, "difference": "0.003 eV, 0.4% of their mean size"}, "top_above_the_minimum_after_it_eV": {"our DFT code": 1.63, "VASP": 1.625, "difference": "0.005 eV, 0.3% of their mean size"}, "run_times": ["r²SCAN+rVV10 single point on a slab in our DFT code, with a search for lower electronic states, 3 runs (83 atoms): 145 to 279 s each on 16 vCPUs (AMD EPYC)."]}